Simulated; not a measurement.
{"material": "amorphous Si₉₅Sc₅ oxide", "family": "silicate, aluminate and oxynitride glasses", "design": {"Al": 0, "Mg": 0, "Sr": 0, "La": 0, "Y": 0, "Sc": 5, "Ta": 0, "Ti": 0, "nitrogen": 0}, "nominal_atomic_percent": {"Si": 31.93, "Sc": 1.68, "O": 66.39}, "method": "One small cell of this glass, which a learned potential quenched from the melt. r²SCAN in the DFT code relaxed the atoms without spin, in a cell whose volume the potential had set, and HSE06 was run on the result. A gap lies between a cell's highest filled and lowest empty levels at Γ, so tail and defect states count. The formation energy is from the elements' crystals and O₂ and N₂ molecules, with no correction. The quench is many orders of magnitude faster than any real melt's, and the glass has no hydrogen or pores, so a deposited film may be denser or lighter. This composition may crystallise or unmix when it is really melted.", "check_against_measurements": "None of these values has been checked against measurements.", "atoms_in_the_cell": {"O": 53, "Sc": 2, "Si": 25}, "shows_crystalline_order": false, "formation_energy_ev_per_atom": -2.934, "r2scan_gap_ev": 5.059, "hse06_gap_ev": 6.245, "relaxation": {"converged": true, "steps": 9, "energy_change_ev": -0.097, "largest_force_left_ev_per_angstrom": 0.033}, "structure_from_the_learned_potential": {"cubic_cell_side_angstrom": 10.696, "positions_angstrom": {"O": [[0.89, 7.486, 9.362], [0.626, 9.496, 5.615], [8.742, 2.7, 9.304], [7.573, 3.061, 0.93], [1.097, 7.167, 4.395], [1.535, 3.087, 8.239], [2.789, 0.724, 8.059], [3.453, 7.423, 10.084], [5.531, 8.127, 5.828], [1.075, 3.053, 0.804], [4.975, 3.212, 4.84], [9.617, 6.883, 2.727], [10.092, 9.562, 8.589], [2.896, 2.732, 3.217], [9.852, 0.979, 0.73], [5.301, 9.241, 0.101], [0.424, 1.098, 6.888], [4.476, 4.591, 2.48], [8.011, 1.763, 3.153], [3.554, 3.908, 6.826], [8.003, 7.328, 0.799], [7.95, 2.278, 5.866], [1.577, 5.645, 0.363], [5.072, 6.845, 1.256], [9.324, 4.946, 7.388], [5.146, 6.557, 3.871], [6.191, 7.133, 9.587], [3.775, 0.427, 3.182], [9.776, 4.545, 0.511], [2.523, 5.512, 8.633], [2.776, 8.095, 6.357], [7.073, 5.574, 2.411], [6.434, 0.407, 4.611], [1.241, 0.951, 4.296], [7.692, 5.071, 9.902], [5.536, 2.35, 2.49], [0.656, 5.007, 2.675], [1.191, 4.987, 6.474], [1.694, 0.789, 1.666], [6.168, 3.997, 7.153], [9.34, 0.361, 4.947], [9.916, 5.557, 4.92], [4.606, 9.658, 7.798], [0.808, 1.108, 9.644], [5.281, 9.134, 3.396], [4.972, 1.656, 7.047], [8.898, 7.228, 8.996], [5.056, 0.821, 9.579], [4.023, 10.216, 5.424], [7.438, 7.815, 3.633], [6.621, 0.577, 1.114], [0.066, 7.293, 6.897], [7.47, 10.408, 9.548]], "Sc": [[9.263, 0.472, 9.581], [8.004, 3.461, 7.429]], "Si": [[0.205, 0.356, 5.416], [8.493, 3.784, 10.527], [8.042, 6.912, 2.386], [4.402, 0.57, 8.115], [2.346, 1.204, 3.112], [4.215, 8.94, 6.395], [4.991, 7.681, 10.568], [6.135, 10.587, 10.418], [0.669, 1.485, 0.601], [7.713, 6.704, 9.997], [4.964, 3.203, 6.474], [6.971, 1.937, 1.918], [4.455, 3.203, 3.307], [2.227, 4.372, 7.556], [2.128, 6.529, 9.816], [1.246, 8.042, 5.767], [5.44, 5.853, 2.449], [10.27, 7.99, 8.582], [0.605, 4.569, 1.096], [4.958, 10.534, 4.128], [10.401, 5.596, 6.45], [1.398, 1.492, 8.151], [0.028, 6.146, 3.64], [5.91, 7.913, 4.24], [7.919, 1.199, 4.685]]}}, "structure_relaxed_by_dft": {"cubic_cell_side_angstrom": 10.696, "positions_angstrom": {"O": [[0.927, 7.468, 9.317], [0.611, 9.505, 5.606], [8.694, 2.694, 9.272], [7.557, 3.073, 0.92], [1.065, 7.185, 4.38], [1.424, 3.129, 8.256], [2.839, 0.855, 8.071], [3.48, 7.41, 10.064], [5.495, 8.145, 5.818], [1.118, 3.059, 0.797], [4.937, 3.172, 4.843], [9.594, 6.849, 2.73], [10.12, 9.549, 8.566], [2.866, 2.751, 3.2], [9.847, 1.036, 0.704], [5.31, 9.223, 0.145], [0.444, 1.092, 6.902], [4.447, 4.595, 2.495], [8.013, 1.804, 3.159], [3.524, 3.764, 6.872], [7.988, 7.311, 0.817], [7.945, 2.284, 5.892], [1.573, 5.649, 0.336], [5.093, 6.813, 1.244], [9.364, 4.935, 7.385], [5.11, 6.571, 3.87], [6.216, 7.151, 9.581], [3.789, 0.472, 3.185], [9.785, 4.505, 0.5], [2.581, 5.482, 8.632], [2.747, 8.105, 6.335], [7.055, 5.556, 2.449], [6.419, 0.45, 4.608], [1.253, 0.963, 4.314], [7.702, 5.07, 9.891], [5.528, 2.362, 2.488], [0.669, 5.018, 2.652], [1.241, 5.005, 6.459], [1.661, 0.787, 1.69], [6.137, 4.027, 7.13], [9.344, 0.401, 4.94], [9.941, 5.504, 4.908], [4.548, 9.647, 7.803], [0.828, 1.097, 9.654], [5.277, 9.158, 3.404], [5.075, 1.618, 7.06], [8.935, 7.229, 9.036], [5.103, 0.783, 9.575], [4.007, 10.242, 5.424], [7.408, 7.81, 3.629], [6.628, 0.578, 1.136], [0.062, 7.286, 6.877], [7.502, 10.354, 9.604]], "Sc": [[9.256, 0.469, 9.579], [7.974, 3.501, 7.42]], "Si": [[0.204, 0.37, 5.423], [8.488, 3.773, 10.509], [8.016, 6.891, 2.4], [4.429, 0.569, 8.118], [2.344, 1.213, 3.115], [4.185, 8.958, 6.381], [5.013, 7.666, 10.571], [6.153, 10.561, 10.452], [0.681, 1.502, 0.596], [7.726, 6.702, 10.006], [4.972, 3.156, 6.476], [6.973, 1.951, 1.917], [4.43, 3.2, 3.305], [2.228, 4.344, 7.563], [2.157, 6.514, 9.791], [1.219, 8.051, 5.755], [5.43, 5.839, 2.466], [10.288, 7.987, 8.574], [0.613, 4.567, 1.071], [4.951, 10.556, 4.132], [10.43, 5.574, 6.443], [1.4, 1.52, 8.174], [0.02, 6.133, 3.631], [5.885, 7.923, 4.235], [7.91, 1.235, 4.682]]}}, "run_times": ["a learned potential's quench at 7 K/ps in LAMMPS, 4 melts to a run, 4 runs (399 to 401 atoms): 3,513 to 3,646 s each on 4 vCPUs (AMD EPYC).", "a learned potential's quench of 6 small cells in LAMMPS (80 atoms): 211 s on 4 vCPUs (AMD EPYC).", "r²SCAN relaxation, 6 runs (80 atoms): 40 to 114 s each on 16 vCPUs (AMD EPYC, Intel Xeon).", "r²SCAN single point, 6 runs (80 atoms): 6 to 16 s each on 16 vCPUs (Intel Xeon).", "HSE06 single point, 6 runs (80 atoms): 14 to 35 s each on 16 vCPUs (Intel Xeon)."]}